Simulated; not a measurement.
{"formula": "Au2SnTe3", "space_group": "Imm2", "property": "orbital make-up of the electronic states", "method": {"name": "r²SCAN+rVV10, with Löwdin's projections of the states", "program": "our DFT code", "known_error": "In our tests on 61 crystals, our DFT code and VASP agreed within 0.05 eV on a centre and 1 point on a share nine times in ten, but another choice of orbitals often changes a share by 10 to 60% of itself, and typically moves a centre by 0.1 eV, or by 0.3 for an early metal's d and 0.7 for a metal's p."}, "notes": ["Our DFT code projects the states on free atoms' orbitals, made orthogonal by Löwdin's method, and our own script averages over energy, so counts and shares are approximate.", "A shell's centre is the mean energy of the middle 80% of its filled states, over all its element's atoms, and its marks are the means around their 10% and 90% points. Its count includes its share of the bonds, so a formally empty shell has one too.", "Energies are from the Fermi level, and states are counted down to −12 eV, or −17 for Sn 5s, Sn 5p, Te 5s and Te 5p. A shell may have gaps between its marks, so its centre is a mean and needn't be a level. Weight in a distant band can pull a mark far out, and the centre too.", "Densities of states are of both spins, and are converged to about 5%, except beside narrow peaks and in dips. Those at the Fermi level are averaged over about 0.1 eV, so beside a steep edge they take in its tail.", "The rest of the states lies in shells that aren't named, such as most elements' outer s, or in no orbital, as between the atoms. Most metals' empty p shells aren't projected on, so their neighbours' counts and shares take in part of that weight.", "These states are calculated without spin–orbit coupling, which would split Au 5d, Sn 5p and Te 5p."], "structure": {"cell": {"a": 4.593, "b": 13.388, "c": 6.247}, "sites": [["Au", "4d", 0, 0.3335, 0], ["Sn", "2a", 0, 0, 0.0354], ["Te", "2b", 0, 0.5, 0.257], ["Te", "4d", 0, 0.1751, 0.2783]], "relaxed_in": "r²SCAN+rVV10", "starting_structure": "a guess, made by putting other elements into a structure that a learned potential had relaxed, and scaling its cell"}, "values": {"filled_shells": {"Au 5d": {"electrons_per_atom": 9.7, "centre_eV": -4.3, "lower_mark_eV": -5.4, "upper_mark_eV": -2.2}, "Sn 5s": {"electrons_per_atom": 1.5, "centre_eV": -8.14, "lower_mark_eV": -12.7, "upper_mark_eV": -3.7}, "Sn 5p": {"electrons_per_atom": 2.2, "centre_eV": null, "lower_mark_eV": null, "upper_mark_eV": -1.6}, "Te 5s": {"electrons_per_atom": 1.8, "centre_eV": -12.07, "lower_mark_eV": -12.8, "upper_mark_eV": -6.6}, "Te 5p": {"electrons_per_atom": 4.3, "centre_eV": -3.61, "lower_mark_eV": -6.2, "upper_mark_eV": -0.9}}, "states_at_the_fermi_level_per_eV_per_atom": 0.18, "mean_states_per_eV_per_atom_in_ranges_from_the_fermi_level": {"−1.5 to 0 eV": 0.47, "−0.3 to 0 eV": 0.19, "0 to 0.3 eV": 0.18, "0 to 1.5 eV": 0.23}, "shares_at_the_fermi_level_percent": {"Te 5p": 60, "Au 5d": 18, "Sn 5p": 8, "Sn 5s": 6, "Te 5s": 2, "the rest": 6}, "states_at_the_fermi_level_per_eV_per_atom_of_its_element": {"Au 5d": 0.097, "Sn 5s": 0.066, "Sn 5p": 0.09, "Te 5s": 0.009, "Te 5p": 0.22}}, "ground_state": {"method": "r²SCAN+rVV10", "program": "our DFT code", "energy_above_hull_meV_per_atom": 109, "magnetic_order": "none"}, "notes_on_the_results": {"notes": ["Part of Sn 5p lies far down, among the s bands, which pull its lower mark down to −11.9 eV, and can pull its centre too, which comes out at −4.64 eV, so neither is given as a value.", "Within 1.5 eV of the Fermi level the density of states, per eV and atom and averaged over about 0.1 eV, is highest (0.74) at −1.30 eV. Unaveraged, it is under 0.002, as in a gap or a very light band, from about +0.98 to +1.28 eV."]}, "run_times": {"this_property": ["Our DFT code, r²SCAN+rVV10 single point with density of states (6 atoms, 8×8×8 k-mesh, 15×15×15 k-mesh for the density of states): 57 s on 16 vCPUs (AMD EPYC)."]}}